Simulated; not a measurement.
{"series": "Selective deposition: MoCl₅ [molybdenum pentachloride] on a layer of each inhibitor on bare Cu(111)", "what_changes": "the inhibitor", "about": "These values are gathered from the members' own records, and the series may have further members that aren't given here. A pair of members is compared in the methods that have both. The methods disagree on it if two put it in opposite orders, each by more than any stated margin, and it's otherwise too close to tell if one is within that margin. Signs are counted likewise. A percentage is null where the mean size is within the margin. Agreement between methods doesn't show that they're right.", "quantities": [{"quantity": "the whole precursor's adsorption energy on the full layer, in eV", "methods_and_checks": ["Plane-wave PAW DFT on slabs in the DFT code. Learned potentials proposed the structures, r²SCAN+rVV10 converged them, and any other method is a single point on those. Energies have no zero-point terms. Each member has the fastest of its searched reactions, by transition-state theory at 250 °C and 10 Pa, so the sort can change along the series. A product can fall back until its by-product leaves, or until a further step uses it up, which is assumed to take a second. An H atom that splits off an arriving molecule on a metal is assumed not to return. The layer is one packing in a small periodic cell, on an ideal slab, and a missing molecule repeats in every cell. A real layer has a range of gaps, and boundaries and dirt, and can spread aside to make room. A co-reactant can also change it, as by hydrolysing a silane's remaining ligands. So these numbers don't say whether a real film grows. No barrier in a layer has been checked against a measurement. Forty cases on layers were searched again, from another seed and with twice the effort. In r²SCAN+rVV10, 76 bound states moved by 0.06 eV on average (5% of the binding), and three were lower by 0.2 to 0.9 eV. 126 reactions' tops moved by 0.15 eV (13% of their mean distance from the gas's level): 12 were lower by 0.2 to 1.3 eV, and 14 higher by 0.2 to 1.0. So the fastest rate at 250 °C moved over a hundredfold on 17 of 75 faces. Both searches share their potentials and their rules for sites, and can miss the same path. These are calculated steps on ideal slabs, and no forecast of whether or where a film grows, even where the methods agree. A rule that we built on such steps called 22 of 50 published cases of selective deposition rightly (44%), where always saying “no selectivity” gets 25."], "members": [{"member": "AcOH [acetic acid]", "note": "It's held by a transfer of charge, with no bond, and so this depends on its coverage.", "r²SCAN+rVV10": -1.3, "rev-vdW-DF2": -0.99, "optB88-vdW": -1.18}, {"member": "BuSH [butanethiol]", "note": "It's held by a transfer of charge, with no bond, and so this depends on its coverage.", "r²SCAN+rVV10": -1.27, "rev-vdW-DF2": -1.06, "optB88-vdW": -1.26}, {"member": "EtOH [ethanol]", "r²SCAN+rVV10": -3.3, "rev-vdW-DF2": -2.1, "optB88-vdW": -2.29}, {"member": "Hacac [acetylacetone (enol)]", "r²SCAN+rVV10": -4.28, "rev-vdW-DF2": -2.92, "optB88-vdW": -3.1}, {"member": "aniline", "note": "It's held by a transfer of charge, with no bond, and so this depends on its coverage.", "r²SCAN+rVV10": -1.01, "rev-vdW-DF2": -0.83, "optB88-vdW": -1.01}, {"member": "hexyne [3-hexyne]", "r²SCAN+rVV10": -2.06, "rev-vdW-DF2": -1.51}, {"member": "pyridine", "note": "It's held by a transfer of charge, with no bond, and so this depends on its coverage.", "r²SCAN+rVV10": -2.52, "rev-vdW-DF2": -2.05, "optB88-vdW": -2.28}]}, {"quantity": "the energy of the fastest reaction's top on the full layer, from the reactants, in eV", "methods_and_checks": ["Plane-wave PAW DFT on slabs in the DFT code. Learned potentials proposed the structures, r²SCAN+rVV10 converged them, and any other method is a single point on those. Energies have no zero-point terms. Each member has the fastest of its searched reactions, by transition-state theory at 250 °C and 10 Pa, so the sort can change along the series. A product can fall back until its by-product leaves, or until a further step uses it up, which is assumed to take a second. An H atom that splits off an arriving molecule on a metal is assumed not to return. The layer is one packing in a small periodic cell, on an ideal slab, and a missing molecule repeats in every cell. A real layer has a range of gaps, and boundaries and dirt, and can spread aside to make room. A co-reactant can also change it, as by hydrolysing a silane's remaining ligands. So these numbers don't say whether a real film grows. No barrier in a layer has been checked against a measurement. Forty cases on layers were searched again, from another seed and with twice the effort. In r²SCAN+rVV10, 76 bound states moved by 0.06 eV on average (5% of the binding), and three were lower by 0.2 to 0.9 eV. 126 reactions' tops moved by 0.15 eV (13% of their mean distance from the gas's level): 12 were lower by 0.2 to 1.3 eV, and 14 higher by 0.2 to 1.0. So the fastest rate at 250 °C moved over a hundredfold on 17 of 75 faces. Both searches share their potentials and their rules for sites, and can miss the same path. These are calculated steps on ideal slabs, and no forecast of whether or where a film grows, even where the methods agree. A rule that we built on such steps called 22 of 50 published cases of selective deposition rightly (44%), where always saying “no selectivity” gets 25."], "members": [{"member": "AcOH [acetic acid]", "note": "MoCl₅ → MoCl₄* + Cl*. Somewhere on its path inhibitors have moved across the face, with no barrier calculated for that.", "r²SCAN+rVV10": -0.13, "rev-vdW-DF2": 0.46, "optB88-vdW": 0.21}, {"member": "BuSH [butanethiol]", "note": "[C₄H₉S]* + MoCl₅ → Cl* + [C₄H₉S]MoCl₄, where the inhibitor's group is in square brackets. Its top is a constrained structure, and no saddle. Somewhere on its path other bonds changed too, or an inhibitor was pushed up.", "rev-vdW-DF2": 1.55, "optB88-vdW": 1.26}, {"member": "EtOH [ethanol]", "note": "[C₂H₅O]* + MoCl₅ → Cl* + [C₂H₅O]MoCl₄, where the inhibitor's group is in square brackets. It rises to its products."}, {"member": "Hacac [acetylacetone (enol)]", "note": "No further reaction was searched, since in the learned potential the precursor reacts freely with the face itself. The products of scission of its Mo–Cl bond didn't keep their bonds as DFT relaxed them."}, {"member": "hexyne [3-hexyne]", "note": "MoCl₅ → MoCl₄* + Cl*. Its top is a constrained structure, and no saddle. Somewhere on its path inhibitors have moved across the face, with no barrier calculated for that.", "r²SCAN+rVV10": -2.14, "rev-vdW-DF2": -1.64, "optB88-vdW": -1.98}, {"member": "pyridine", "note": "MoCl₅ → MoCl₄* + Cl*. Its top is a constrained structure, and no saddle. Its product has a MoCl₄ with no bond to the face or the layer. Whether that would stay wasn't calculated. Somewhere on its path inhibitors have moved across the face, with no barrier calculated for that.", "r²SCAN+rVV10": -1.44, "rev-vdW-DF2": -0.48, "optB88-vdW": -0.76}]}, {"quantity": "the whole precursor's adsorption energy on the layer with one molecule missing, in eV", "methods_and_checks": ["Plane-wave PAW DFT on slabs in the DFT code. Learned potentials proposed the structures, r²SCAN+rVV10 converged them, and any other method is a single point on those. Energies have no zero-point terms. Each member has the fastest of its searched reactions, by transition-state theory at 250 °C and 10 Pa, so the sort can change along the series. A product can fall back until its by-product leaves, or until a further step uses it up, which is assumed to take a second. An H atom that splits off an arriving molecule on a metal is assumed not to return. The layer is one packing in a small periodic cell, on an ideal slab, and a missing molecule repeats in every cell. A real layer has a range of gaps, and boundaries and dirt, and can spread aside to make room. A co-reactant can also change it, as by hydrolysing a silane's remaining ligands. So these numbers don't say whether a real film grows. No barrier in a layer has been checked against a measurement. Forty cases on layers were searched again, from another seed and with twice the effort. In r²SCAN+rVV10, 76 bound states moved by 0.06 eV on average (5% of the binding), and three were lower by 0.2 to 0.9 eV. 126 reactions' tops moved by 0.15 eV (13% of their mean distance from the gas's level): 12 were lower by 0.2 to 1.3 eV, and 14 higher by 0.2 to 1.0. So the fastest rate at 250 °C moved over a hundredfold on 17 of 75 faces. Both searches share their potentials and their rules for sites, and can miss the same path. These are calculated steps on ideal slabs, and no forecast of whether or where a film grows, even where the methods agree. A rule that we built on such steps called 22 of 50 published cases of selective deposition rightly (44%), where always saying “no selectivity” gets 25."], "members": [{"member": "AcOH [acetic acid]", "note": "It binds more strongly beyond a barrier to its entry. It's held by a transfer of charge, with no bond, and so this depends on its coverage.", "r²SCAN+rVV10": -1.54, "rev-vdW-DF2": -1.13, "optB88-vdW": -1.35}, {"member": "BuSH [butanethiol]", "note": "It binds more strongly beyond a barrier to its entry. It's held by a transfer of charge, with no bond, and so this depends on its coverage.", "r²SCAN+rVV10": -1.76, "rev-vdW-DF2": -1.38, "optB88-vdW": -1.65}, {"member": "EtOH [ethanol]", "r²SCAN+rVV10": -3.89, "rev-vdW-DF2": -2.66, "optB88-vdW": -2.83}, {"member": "Hacac [acetylacetone (enol)]", "r²SCAN+rVV10": -4.31, "rev-vdW-DF2": -3.03, "optB88-vdW": -3.2}, {"member": "aniline", "note": "It's held by a transfer of charge, with no bond, and so this depends on its coverage.", "r²SCAN+rVV10": -1.07, "rev-vdW-DF2": -0.89, "optB88-vdW": -1.09}, {"member": "hexyne [3-hexyne]", "r²SCAN+rVV10": -3.73, "rev-vdW-DF2": -2.57, "optB88-vdW": -2.74}, {"member": "pyridine", "r²SCAN+rVV10": -3.61, "rev-vdW-DF2": -2.61, "optB88-vdW": -2.91}]}, {"quantity": "the energy of the fastest reaction's top on the layer with one molecule missing, from the reactants, in eV", "methods_and_checks": ["Plane-wave PAW DFT on slabs in the DFT code. Learned potentials proposed the structures, r²SCAN+rVV10 converged them, and any other method is a single point on those. Energies have no zero-point terms. Each member has the fastest of its searched reactions, by transition-state theory at 250 °C and 10 Pa, so the sort can change along the series. A product can fall back until its by-product leaves, or until a further step uses it up, which is assumed to take a second. An H atom that splits off an arriving molecule on a metal is assumed not to return. The layer is one packing in a small periodic cell, on an ideal slab, and a missing molecule repeats in every cell. A real layer has a range of gaps, and boundaries and dirt, and can spread aside to make room. A co-reactant can also change it, as by hydrolysing a silane's remaining ligands. So these numbers don't say whether a real film grows. No barrier in a layer has been checked against a measurement. Forty cases on layers were searched again, from another seed and with twice the effort. In r²SCAN+rVV10, 76 bound states moved by 0.06 eV on average (5% of the binding), and three were lower by 0.2 to 0.9 eV. 126 reactions' tops moved by 0.15 eV (13% of their mean distance from the gas's level): 12 were lower by 0.2 to 1.3 eV, and 14 higher by 0.2 to 1.0. So the fastest rate at 250 °C moved over a hundredfold on 17 of 75 faces. Both searches share their potentials and their rules for sites, and can miss the same path. These are calculated steps on ideal slabs, and no forecast of whether or where a film grows, even where the methods agree. A rule that we built on such steps called 22 of 50 published cases of selective deposition rightly (44%), where always saying “no selectivity” gets 25."], "members": [{"member": "AcOH [acetic acid]", "note": "MoCl₅ → MoCl₄* + Cl*. Its top is a constrained structure, and no saddle. Somewhere on its path inhibitors have moved across the face, with no barrier calculated for that.", "r²SCAN+rVV10": -1.39, "rev-vdW-DF2": -0.85, "optB88-vdW": -1.14}, {"member": "BuSH [butanethiol]", "note": "[C₄H₉S]* + MoCl₅ → Cl* + [C₄H₉S]MoCl₄, where the inhibitor's group is in square brackets. Its top is a constrained structure, and no saddle.", "r²SCAN+rVV10": -1.52, "rev-vdW-DF2": -0.79, "optB88-vdW": -1.14}, {"member": "EtOH [ethanol]", "note": "No further reaction was searched, since in the learned potential the precursor reacts freely with the face itself. The products of scission of its Mo–Cl bond didn't keep their bonds as DFT relaxed them."}, {"member": "Hacac [acetylacetone (enol)]", "note": "MoCl₅ → MoCl₄* + Cl*.", "r²SCAN+rVV10": -3.98, "rev-vdW-DF2": -2.73, "optB88-vdW": -2.88}, {"member": "aniline", "note": "[C₆H₆N]* + MoCl₅ → Cl* + [C₆H₆N]MoCl₄*, where the inhibitor's group is in square brackets. Its top is a constrained structure, and no saddle.", "r²SCAN+rVV10": 0.0, "rev-vdW-DF2": 0.64, "optB88-vdW": 0.34}, {"member": "hexyne [3-hexyne]", "note": "MoCl₅ → MoCl₄* + Cl*. Somewhere on its path inhibitors have moved across the face, with no barrier calculated for that.", "r²SCAN+rVV10": -3.52, "rev-vdW-DF2": -2.41, "optB88-vdW": -2.57}, {"member": "pyridine", "note": "No further reaction was searched, since in the learned potential the precursor reacts freely with the face itself. The products of scission of its Mo–Cl bond didn't keep their bonds as DFT relaxed them."}]}]}